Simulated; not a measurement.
{"formula": "Mn6Rh5Pt", "space_group": "Cmmm", "property": "Bader charges", "method": {"name": "r²SCAN, with Bader's analysis of the density", "program": "our DFT code", "known_error": "In our tests on over 100 crystals, our DFT code's and VASP's mean charges of an element differed by 0.01 e in the median, and by about 0.3 e at most, in perchlorates, where our DFT code's match a calculation with all the electrons."}, "notes": ["Sites are numbered by element in the order of the structure's list, and are given only where an element's atoms differ by 0.05 e or more.", "A Bader charge is not an oxidation state: in a salt it's usually smaller, and in an alloy it also counts how the atoms share the space.", "Our own script averages the atoms' charges, and gives any maximum of the density on a bond between two like atoms of a non-metal or metalloid to those atoms.", "Electrons between the atoms, as in an electride, count as an atom's unless the density has a maximum there.", "The values leave out spin–orbit coupling.", "The remaining notes are on the crystal's structure and ground state.", "r²SCAN can give a metal moments that are too large, or that the real one lacks, and can choose the wrong order.", "r²SCAN's large moments on Mn made several metals' volumes over 5% too large in our tests."], "caution": "The crystal's structure or ground state is in some doubt; see the notes after the results.", "values": {"mean_charges_e": {"Mn": 0.86, "Rh": -0.79, "Pt": -1.18}, "charges_of_unlike_sites_e": {"Rh1": -0.76, "Rh2": -0.85, "Rh3": -0.75}, "mean_basin_volumes_Å3": {"Mn": 10.4, "Rh": 17.6, "Pt": 20.0}}, "structure": {"cell": {"a": 4.263, "b": 12.86, "c": 6.202}, "sites": [["Mn", "4k", 0, 0, 0.2459], ["Mn", "8n", 0, 0.3325, 0.2481], ["Rh", "2b", 0.5, 0, 0], ["Rh", "4i", 0, 0.1678, 0], ["Rh", "4j", 0, 0.1676, 0.5], ["Pt", "2c", 0.5, 0, 0.5]], "relaxed_in": "r²SCAN", "starting_structure": "a guess, made by putting other elements into another crystal's structure, and relaxing or resizing it with learned potentials"}, "ground_state": {"method": "r²SCAN", "program": "our DFT code", "energy_above_hull_meV_per_atom": 9, "magnetic_order": "antiferromagnetic"}, "notes_on_the_results": {"notes": ["The remaining notes are on the crystal's structure and ground state.", "Against the structure on which the magnetic orders were first compared, the lowest one's relaxation strains the crystal by up to 2.0%."]}, "run_times": {"this_property": ["Our DFT code, r²SCAN single point with Bader charges (24 atoms, 270 k-points, spin-polarised): 89 s on 16 vCPUs (Intel Xeon)."]}}